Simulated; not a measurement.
{"material": "C2/c LiTa₃O₈(110) on Pm-3m BaZrO₃(110)", "family": "junctions of semiconductors and insulators", "design": {"substrate": "BaZrO3", "film": "LiTa3O8", "fit": 1}, "method": "One abrupt interface between two stoichiometric slabs in vacuum, at 0 K, with the film strained to the substrate. Indices are on the axes of each space group's standard setting. Each crystal was relaxed beforehand in r²SCAN+rVV10 in VASP. The learned potential PET-MAD ranked its faces and endings, and with D3 chose the arrangement, and but for magnetic metals and some other magnets set the film's thinning and inner displacements and each slab's far face, which DFT holds as they are. r²SCAN+rVV10 in our DFT code (PAW, 480 eV, dipole correction) relaxed up to 6 Å on each side of the interface, and the same atoms of each slab alone, for up to three pairs of endings. The values are those of the pair with the highest work of separation less the cost of its two cuts, which is the potential's less what the bare slabs gain in DFT. Band edges are those of the unstrained bulk crystals in HSE06, plus any spin–orbit shift from r²SCAN in VASP, lined up by the atoms' potentials in each slab's middle, and followed to the interface along any field there.", "check_against_measurements": {"summary": "The valence offsets were compared with published measurements on 103 pairs, whatever face was measured, and the conduction offsets on 40, many of them derived from measured gaps. They were 0.91 and 0.93 eV off (root mean square). Half of the valence offsets were within 0.38 eV, but 19 missed by over 1 eV, and the worst by 3.9 eV. Sorted afterwards, those with a face that is said to be made neutral by a partly filled plane, or with a warning of a field, did no better than predicting no change, and those with a gap of over 6 eV were about 1.2 eV off. The work and the dipole are unchecked. About a fifth of the library was added after this comparison: most of its magnets, ordered alloys and semimetals, every crystal of over 24 atoms, and those with Pr, Nd or a noble gas.", "properties": {"valence offset": {"bar": "missed, with a mean error in a change of 0.92 eV, against a bar of 0.35 and 1.76 for predicting no change", "least_change_taken_as_resolved": "0.95 eV"}, "conduction offset": {"bar": "missed, with a mean error in a change of 0.70 eV, against a bar of 0.35 and 1.42 for predicting no change", "least_change_taken_as_resolved": "0.95 eV"}}}, "warnings": ["Nothing tests how far the two crystals would react in time, or whether this interface could be grown. Other faces, endings or oxygen contents can give very different values."], "caution": "Some of these results are doubtful; see the notes after them.", "substrate": {"formula": "BaZrO3", "space_group": "Pm-3m", "lattice_lengths_A": [4.195, 4.195, 4.195], "face": "(110)", "cells_in_the_ending": 1, "outer_planes_before_relaxing": "O, BaZrO at 1.5 Å, O₂ at 3.0 Å (the cut goes through a plane of O₂, and leaves it partly filled, with O)", "on_the_relaxed_bare_face": "each element's outermost atom lies at a depth of 0.0 Å for O, 1.0 Å for Ba and 1.1 Å for Zr", "hse06_gap_eV": 4.68, "r2scan_rvv10_gap_without_spin_orbit_coupling_eV": 3.74, "spin_orbit_coupling_included": true, "bare_ionisation_energy_eV": 7.01, "bare_electron_affinity_eV": 2.33}, "film": {"formula": "LiTa3O8", "space_group": "C2/c", "lattice_lengths_A": [9.385, 11.5, 5.027], "face": "(110)", "cells_in_the_ending": 1, "outer_planes_before_relaxing": "O, O at 1.3 Å, LiTaO at 1.8 Å, O at 2.1 Å (the cut goes through a plane of O₂, and leaves it partly filled, with O)", "on_the_relaxed_bare_face": "each element's outermost atom lies at a depth of 0.0 Å for O, 1.6 Å for Ta and 2.2 Å for Li", "note": "The lattice lengths are the unstrained crystal's, and the bare levels the strained film's.", "hse06_gap_eV": 4.91, "r2scan_rvv10_gap_without_spin_orbit_coupling_eV": 3.9, "spin_orbit_coupling_included": true, "bare_ionisation_energy_eV": 9.99, "bare_electron_affinity_eV": 5.08}, "fit": "2 cells of LiTa₃O₈(110) on 3 of BaZrO₃(110), with [1-10] along [1-11], in 74.7 Å² and 249 atoms; the film is strained by +2.2% and −2.1% in the plane and +0.1% along its normal", "values": {"valence_offset_eV": -0.62, "conduction_offset_eV": -0.4, "work_of_separation_J_per_m2": 1.95, "shortest_distance_across_A": 1.86, "interface_dipole_eV": 2.35, "alignment": "staggered (type II), with the lower conduction edge in LiTa₃O₈ and the higher valence edge in BaZrO₃"}, "standard_errors": {}, "definitions": {"valence_offset_eV": "The film's valence edge less the substrate's.", "conduction_offset_eV": "The film's conduction edge less the substrate's.", "work_of_separation_J_per_m2": "The energy to part the interface into two relaxed slabs, with the film still strained.", "shortest_distance_across_A": "The shortest distance between an atom of the substrate and one of the film.", "interface_dipole_eV": "How far joining raises the film's levels against the substrate's, from where a common vacuum level puts them."}, "search": ["the learned potential PET-MAD, with D3's dispersion, relaxed 64 placings of 2 pairs of endings, and has a work of separation of 1.96 J/m² for this one", "BaZrO₃ ends, before relaxing and in one cell of its face, in O, BaZrO at 1.5 Å, O₂ at 3.0 Å (the cut goes through a plane of O₂, and leaves it partly filled, with O)", "LiTa₃O₈ ends, before relaxing and in one cell of its face, in O, O at 1.3 Å, LiTaO at 1.8 Å, O at 2.1 Å (the cut goes through a plane of O₂, and leaves it partly filled, with O)"], "other_endings": ["in the same DFT with LiTa₃O₈ ending in Li, O at 0.6 Å, O at 1.8 Å, TaO at 2.4 Å (the cut goes through a plane of O₂, and leaves it partly filled, with O), which ranks 0.64 J/m² behind: valence offset −0.68 eV, conduction offset −0.45 eV, dipole −0.07 eV and work of separation 1.35 J/m², with a bare ionisation energy of 7.62 eV for LiTa₃O₈ and Ta–O nearest across (its joined cell's furthest atom, of Li, moved 2.78 Å; less sure, for a rearranged joined cell and the start of a reaction or of mixing)"], "bonding": "shortest distance across 1.86 Å (Ta–O, the film's atom first); contacts within 1.17 times their covalent radii and 0.7 Å of both atoms' shortest: Ta–O 2.7 per nm² at 1.86–1.93 Å, Li–O 1.3 per nm² at 1.98 Å, O–Zr 4.0 per nm² at 2.16–2.70 Å, O–Ba 6.7 per nm² at 2.65–3.14 Å", "structure": {"cell_A": [[4.195, 5.932, 0.0], [-8.389, 5.932, 0.0], [0.0, 0.0, 56.0]], "symbols": "O Ba Zr O O O Ba Zr O O O Ba Zr O O O Ba Zr O O O Ba Zr O O O Ba Zr O O O Ba Zr O O O Ba Zr O O O Ba Zr O O O Ba Zr O O O Ba Zr O O O Ba Zr O O O Ba Zr O O O Ba Zr O O O Ba Zr O O O Ba Zr O O O Ba Zr O O O Ba Zr O O O Ba Zr O O O Ba Zr O O O Ba Zr O O O O Ta Li O O O O Ta Ta O O O O Ta Ta O O O O Li Ta O O O O Ta Li O O O O Ta Ta O O O O Ta Ta O O O O Li Ta O O O O Ta Li O O O O Ta Ta O O O O Ta Ta O O O O Li Ta O O O O Ta Li O O O O Ta Ta O O O O Ta Ta O O O O Li Ta O O O O Ta Li O O O O Ta Ta O O O O Ta Ta O O O O Li Ta O O O O Ta Li O O O O Ta Ta O O O O Ta Ta O O O O Li Ta O O", "substrate_atoms": 105, "positions_from_the_learned_potential_A": [[-6.29, 4.79, 6.57], [-4.19, 5.99, 7.57], [-2.1, 9.12, 7.64], [-4.19, 8.73, 7.52], [-2.1, 7.27, 8.96], [-2.1, 10.19, 9.29], [-4.19, 8.91, 10.62], [-2.1, 5.97, 10.57], [-4.19, 5.91, 10.57], [-6.29, 4.45, 12.07], [-2.1, 7.42, 12.07], [-4.19, 5.93, 13.55], [-2.1, 8.9, 13.55], [-4.19, 8.9, 13.55], [-2.1, 7.42, 15.04], [-6.29, 4.45, 15.04], [-4.19, 8.9, 16.52], [-2.1, 5.93, 16.52], [-4.19, 5.93, 16.52], [-6.29, 4.45, 18.0], [-2.1, 7.42, 18.0], [-4.19, 5.93, 19.49], [-2.1, 8.9, 19.49], [-4.19, 8.9, 19.49], [-2.1, 7.42, 20.97], [-6.29, 4.45, 20.97], [-4.18, 8.92, 22.46], [-2.09, 6.0, 22.44], [-4.19, 5.92, 22.46], [-2.13, 10.25, 23.71], [-2.03, 7.45, 23.83], [-4.05, 6.11, 25.36], [-2.04, 9.13, 25.42], [-4.23, 8.89, 25.21], [-5.87, 4.86, 26.36], [2.1, 4.79, 6.57], [0.0, 0.05, 7.57], [2.1, 3.19, 7.64], [0.0, 2.8, 7.52], [-6.29, 7.27, 8.96], [2.1, 4.26, 9.29], [0.0, 2.97, 10.62], [-6.29, 5.97, 10.57], [-4.19, 11.85, 10.57], [2.1, 4.45, 12.07], [-6.29, 7.42, 12.07], [0.0, 0.0, 13.55], [2.1, 2.97, 13.55], [-0.0, 2.97, 13.55], [-6.29, 7.42, 15.04], [2.1, 4.45, 15.04], [-0.0, 2.97, 16.52], [-6.29, 5.93, 16.52], [0.0, 0.0, 16.52], [2.1, 4.45, 18.0], [-6.29, 7.42, 18.0], [0.0, 0.0, 19.49], [2.1, 2.97, 19.49], [-0.0, 2.97, 19.49], [-6.29, 7.42, 20.97], [2.1, 4.45, 20.97], [-0.01, 2.95, 22.45], [-6.3, 5.92, 22.45], [4.18, 5.94, 22.43], [1.96, 4.27, 23.81], [-6.34, 7.28, 24.08], [-8.23, 5.92, 25.65], [-6.29, 8.86, 25.39], [-0.07, 2.83, 25.5], [2.12, 4.68, 26.48], [-2.09, 4.79, 6.57], [0.0, 5.99, 7.57], [-2.1, 3.19, 7.64], [0.0, 8.73, 7.52], [2.1, 7.27, 8.96], [-2.1, 4.26, 9.29], [-4.19, 2.97, 10.62], [2.1, 5.97, 10.57], [0.0, 5.91, 10.57], [-2.1, 4.45, 12.07], [-2.1, 1.48, 12.07], [-0.0, 5.93, 13.55], [-2.1, 2.97, 13.55], [-4.19, 2.97, 13.55], [-2.1, 1.48, 15.04], [-2.1, 4.45, 15.04], [-4.19, 2.97, 16.52], [2.1, 5.93, 16.52], [-0.0, 5.93, 16.52], [-2.1, 4.45, 18.0], [-2.1, 1.48, 18.0], [-0.0, 5.93, 19.49], [-2.1, 2.97, 19.49], [-4.19, 2.97, 19.49], [-2.1, 1.48, 20.97], [-2.1, 4.45, 20.97], [-0.02, 8.91, 22.45], [2.1, 5.91, 22.5], [0.01, 5.92, 22.42], [-2.04, 4.46, 24.06], [2.11, 7.33, 24.13], [-0.05, 6.02, 25.35], [-2.13, 3.07, 25.44], [0.05, 8.82, 25.24], [-2.27, 4.33, 27.27], [-3.61, 11.2, 49.43], [1.56, 5.79, 48.1], [-3.42, 10.5, 47.87], [-5.37, 7.56, 47.19], [-5.19, 9.53, 47.47], [-5.85, 5.35, 47.31], [3.9, 5.96, 46.69], [0.49, 3.64, 46.66], [2.03, 4.77, 46.57], [-0.22, 1.88, 46.19], [-3.04, 9.39, 45.59], [-6.7, 7.46, 45.63], [2.71, 4.24, 44.78], [-1.0, 2.25, 44.55], [-3.97, 9.81, 43.97], [-6.1, 7.0, 43.83], [-4.45, 7.87, 43.78], [-7.91, 5.85, 43.72], [1.89, 6.39, 42.97], [1.17, 2.21, 42.88], [1.44, 4.22, 42.63], [-0.63, 1.33, 42.6], [-5.65, 5.93, 42.16], [-4.87, 9.88, 42.05], [-0.2, 0.7, 40.89], [0.58, 4.65, 40.78], [-4.45, 9.26, 40.35], [-6.52, 6.36, 40.32], [-6.24, 8.38, 40.06], [-2.77, 10.13, 39.97], [2.85, 4.76, 39.26], [-0.62, 2.69, 39.18], [1.01, 3.61, 39.09], [3.11, 6.69, 39.06], [-4.08, 8.33, 38.35], [-7.69, 6.34, 38.29], [1.71, 3.1, 37.37], [2.29, 7.05, 37.32], [-4.9, 8.68, 36.6], [-6.99, 5.83, 36.58], [-5.36, 6.75, 36.49], [-4.63, 10.61, 36.4], [0.98, 5.24, 35.69], [0.26, 1.06, 35.6], [0.53, 3.08, 35.35], [2.66, 6.11, 35.32], [-6.56, 4.79, 34.88], [-5.78, 8.74, 34.77], [3.09, 5.49, 33.61], [-0.33, 3.51, 33.5], [-5.35, 8.12, 33.07], [-3.23, 11.15, 33.04], [-7.15, 7.23, 32.78], [-3.68, 8.99, 32.69], [1.95, 3.62, 31.98], [-1.5, 1.54, 31.92], [0.09, 2.51, 31.79], [2.21, 5.54, 31.86], [-4.94, 7.16, 31.02], [-4.38, 11.14, 31.06], [0.84, 1.92, 30.07], [1.4, 5.92, 30.09], [-5.86, 7.52, 29.15], [-3.7, 10.57, 29.38], [-6.3, 5.59, 29.21], [-5.52, 9.5, 29.21], [0.13, 4.07, 28.43], [3.65, 5.89, 28.35], [-0.28, 1.96, 28.53], [1.76, 5.02, 28.28], [-3.31, 9.44, 27.75], [-6.49, 7.75, 27.36], [0.59, 8.24, 49.43], [-2.63, 8.76, 48.1], [0.77, 7.53, 47.87], [-1.18, 4.6, 47.19], [-0.99, 6.56, 47.47], [-1.66, 2.39, 47.31], [-0.3, 8.93, 46.69], [-3.71, 6.61, 46.66], [-2.16, 7.74, 46.57], [-4.42, 4.85, 46.19], [1.15, 6.43, 45.59], [-2.5, 4.5, 45.63], [-1.49, 7.2, 44.78], [-5.2, 5.22, 44.55], [0.22, 6.85, 43.97], [-1.9, 4.04, 43.83], [-0.26, 4.91, 43.78], [-3.72, 2.88, 43.72], [-2.31, 9.35, 42.97], [-3.03, 5.17, 42.88], [-2.76, 7.19, 42.63], [-4.82, 4.29, 42.6], [-1.46, 2.97, 42.16], [-0.68, 6.92, 42.05], [-4.4, 3.67, 40.89], [-3.62, 7.62, 40.78], [-0.25, 6.29, 40.35], [-2.32, 3.4, 40.32], [-2.05, 5.41, 40.06], [1.42, 7.17, 39.97], [-1.35, 7.72, 39.26], [-4.81, 5.66, 39.18], [-3.19, 6.58, 39.09], [-1.09, 9.66, 39.06], [0.12, 5.36, 38.35], [-3.5, 3.38, 38.29], [-2.48, 6.06, 37.37], [-1.91, 10.01, 37.32], [-0.7, 5.72, 36.6], [-2.8, 2.86, 36.58], [-1.17, 3.78, 36.49], [-0.44, 7.65, 36.4], [-3.21, 8.21, 35.69], [-3.93, 4.03, 35.6], [-3.66, 6.05, 35.35], [-1.53, 9.08, 35.32], [-2.36, 1.82, 34.88], [-1.58, 5.77, 34.77], [-1.11, 8.45, 33.61], [-4.52, 6.47, 33.5], [-1.16, 5.15, 33.07], [0.97, 8.18, 33.04], [-2.95, 4.27, 32.78], [0.52, 6.02, 32.69], [-2.24, 6.57, 31.97], [-5.7, 4.51, 31.88], [-4.1, 5.47, 31.77], [-1.99, 8.5, 31.87], [-0.77, 4.18, 31.02], [-0.19, 8.17, 31.09], [-3.37, 4.86, 30.05], [-2.83, 8.82, 30.12], [-1.71, 4.48, 29.13], [0.49, 7.68, 29.39], [-2.0, 2.54, 29.28], [-1.26, 6.42, 29.19], [-4.12, 6.85, 28.38], [-0.66, 8.8, 28.43], [-4.94, 4.76, 28.1], [-2.49, 7.82, 28.31], [1.02, 6.71, 27.68], [-2.04, 7.32, 26.57]], "relaxed_positions_A": [[-6.29, 4.79, 6.57], [-4.19, 5.99, 7.57], [-2.1, 9.12, 7.64], [-4.19, 8.73, 7.52], [-2.1, 7.27, 8.96], [-2.1, 10.19, 9.29], [-4.19, 8.91, 10.62], [-2.1, 5.97, 10.57], [-4.19, 5.91, 10.57], [-6.29, 4.45, 12.07], [-2.1, 7.42, 12.07], [-4.19, 5.93, 13.55], [-2.1, 8.9, 13.55], [-4.19, 8.9, 13.55], [-2.1, 7.42, 15.04], [-6.29, 4.45, 15.04], [-4.19, 8.9, 16.52], [-2.1, 5.93, 16.52], [-4.19, 5.93, 16.52], [-6.29, 4.45, 18.0], [-2.1, 7.42, 18.0], [-4.19, 5.93, 19.49], [-2.1, 8.9, 19.49], [-4.19, 8.9, 19.49], [-2.1, 7.42, 20.97], [-6.29, 4.45, 20.97], [-4.17, 8.92, 22.45], [-2.09, 6.0, 22.43], [-4.19, 5.92, 22.47], [-2.14, 10.25, 23.72], [-2.03, 7.44, 23.83], [-4.05, 6.1, 25.35], [-2.03, 9.13, 25.41], [-4.23, 8.89, 25.22], [-5.88, 4.86, 26.36], [2.1, 4.79, 6.57], [0.0, 0.05, 7.57], [2.1, 3.19, 7.64], [0.0, 2.8, 7.52], [-6.29, 7.27, 8.96], [2.1, 4.26, 9.29], [0.0, 2.97, 10.62], [-6.29, 5.97, 10.57], [-4.19, 11.85, 10.57], [2.1, 4.45, 12.07], [-6.29, 7.42, 12.07], [0.0, 0.0, 13.55], [2.1, 2.97, 13.55], [0.0, 2.97, 13.55], [-6.29, 7.42, 15.04], [2.1, 4.45, 15.04], [0.0, 2.97, 16.52], [-6.29, 5.93, 16.52], [0.0, 0.0, 16.52], [2.1, 4.45, 18.0], [-6.29, 7.42, 18.0], [0.0, 0.0, 19.49], [2.1, 2.97, 19.49], [0.0, 2.97, 19.49], [-6.29, 7.42, 20.97], [2.1, 4.45, 20.97], [-0.01, 2.96, 22.43], [-6.3, 5.92, 22.45], [4.18, 5.94, 22.45], [1.96, 4.27, 23.81], [-6.33, 7.27, 24.08], [-8.23, 5.92, 25.63], [-6.29, 8.86, 25.38], [-0.07, 2.83, 25.51], [2.12, 4.68, 26.48], [-2.09, 4.79, 6.57], [0.0, 5.99, 7.57], [-2.1, 3.19, 7.64], [0.0, 8.73, 7.52], [2.1, 7.27, 8.96], [-2.1, 4.26, 9.29], [-4.19, 2.97, 10.62], [2.1, 5.97, 10.57], [0.0, 5.91, 10.57], [-2.1, 4.45, 12.07], [-2.1, 1.48, 12.07], [0.0, 5.93, 13.55], [-2.1, 2.97, 13.55], [-4.19, 2.97, 13.55], [-2.1, 1.48, 15.04], [-2.1, 4.45, 15.04], [-4.19, 2.97, 16.52], [2.1, 5.93, 16.52], [0.0, 5.93, 16.52], [-2.1, 4.45, 18.0], [-2.1, 1.48, 18.0], [0.0, 5.93, 19.49], [-2.1, 2.97, 19.49], [-4.19, 2.97, 19.49], [-2.1, 1.48, 20.97], [-2.1, 4.45, 20.97], [-0.03, 8.91, 22.44], [2.11, 5.91, 22.48], [0.01, 5.93, 22.42], [-2.03, 4.47, 24.06], [2.11, 7.32, 24.13], [-0.05, 6.02, 25.33], [-2.12, 3.06, 25.43], [0.05, 8.83, 25.24], [-2.27, 4.32, 27.29], [-3.61, 11.19, 49.45], [1.56, 5.79, 48.13], [-3.42, 10.49, 47.9], [-5.37, 7.55, 47.21], [-5.19, 9.52, 47.5], [-5.86, 5.34, 47.34], [3.9, 5.95, 46.71], [0.48, 3.64, 46.68], [2.03, 4.76, 46.59], [-0.23, 1.87, 46.22], [-3.05, 9.38, 45.61], [-6.7, 7.45, 45.65], [2.7, 4.23, 44.8], [-1.01, 2.24, 44.58], [-3.98, 9.81, 44.0], [-6.1, 6.99, 43.85], [-4.46, 7.86, 43.8], [-7.92, 5.84, 43.75], [1.88, 6.38, 43.0], [1.16, 2.2, 42.9], [1.43, 4.22, 42.65], [-0.63, 1.32, 42.62], [-5.66, 5.92, 42.19], [-4.88, 9.88, 42.08], [-0.21, 0.69, 40.91], [0.57, 4.65, 40.8], [-4.45, 9.25, 40.37], [-6.52, 6.35, 40.34], [-6.25, 8.37, 40.08], [-2.77, 10.12, 39.99], [2.84, 4.75, 39.29], [-0.62, 2.68, 39.2], [1.0, 3.6, 39.11], [3.11, 6.68, 39.09], [-4.08, 8.32, 38.37], [-7.7, 6.33, 38.31], [1.71, 3.09, 37.4], [2.28, 7.04, 37.34], [-4.9, 8.67, 36.63], [-6.99, 5.82, 36.6], [-5.36, 6.74, 36.51], [-4.64, 10.61, 36.43], [0.98, 5.23, 35.72], [0.26, 1.05, 35.63], [0.53, 3.07, 35.38], [2.66, 6.1, 35.34], [-6.56, 4.78, 34.91], [-5.78, 8.73, 34.8], [3.08, 5.48, 33.64], [-0.33, 3.5, 33.53], [-5.36, 8.11, 33.09], [-3.23, 11.14, 33.06], [-7.15, 7.22, 32.81], [-3.68, 8.98, 32.72], [1.95, 3.61, 32.01], [-1.5, 1.53, 31.94], [0.09, 2.51, 31.81], [2.2, 5.54, 31.86], [-4.95, 7.15, 31.04], [-4.39, 11.12, 31.08], [0.84, 1.92, 30.1], [1.4, 5.91, 30.11], [-5.87, 7.51, 29.15], [-3.7, 10.56, 29.4], [-6.3, 5.58, 29.23], [-5.52, 9.49, 29.23], [0.13, 4.06, 28.46], [3.65, 5.88, 28.37], [-0.27, 1.96, 28.53], [1.76, 5.0, 28.28], [-3.31, 9.43, 27.77], [-6.52, 7.75, 27.39], [0.58, 8.23, 49.45], [-2.64, 8.75, 48.13], [0.77, 7.52, 47.9], [-1.18, 4.59, 47.21], [-0.99, 6.56, 47.5], [-1.66, 2.38, 47.34], [-0.3, 8.92, 46.71], [-3.71, 6.6, 46.68], [-2.17, 7.73, 46.59], [-4.42, 4.84, 46.22], [1.15, 6.42, 45.61], [-2.51, 4.49, 45.65], [-1.49, 7.19, 44.8], [-5.2, 5.21, 44.58], [0.22, 6.84, 44.0], [-1.91, 4.03, 43.85], [-0.26, 4.9, 43.8], [-3.72, 2.87, 43.75], [-2.31, 9.34, 43.0], [-3.03, 5.17, 42.9], [-2.76, 7.18, 42.65], [-4.83, 4.28, 42.62], [-1.46, 2.96, 42.19], [-0.68, 6.91, 42.08], [-4.4, 3.66, 40.91], [-3.62, 7.61, 40.8], [-0.26, 6.29, 40.37], [-2.33, 3.39, 40.34], [-2.05, 5.4, 40.08], [1.42, 7.16, 39.99], [-1.35, 7.72, 39.29], [-4.82, 5.65, 39.2], [-3.19, 6.57, 39.11], [-1.09, 9.65, 39.09], [0.12, 5.35, 38.37], [-3.5, 3.37, 38.31], [-2.49, 6.05, 37.4], [-1.91, 10.0, 37.34], [-0.71, 5.71, 36.63], [-2.8, 2.85, 36.6], [-1.17, 3.78, 36.51], [-0.44, 7.64, 36.43], [-3.21, 8.2, 35.72], [-3.94, 4.02, 35.63], [-3.67, 6.04, 35.38], [-1.54, 9.07, 35.34], [-2.37, 1.81, 34.91], [-1.59, 5.76, 34.8], [-1.11, 8.45, 33.64], [-4.53, 6.47, 33.53], [-1.16, 5.14, 33.09], [0.96, 8.17, 33.06], [-2.96, 4.26, 32.81], [0.52, 6.01, 32.72], [-2.25, 6.57, 32.0], [-5.7, 4.5, 31.9], [-4.1, 5.47, 31.79], [-1.99, 8.5, 31.88], [-0.77, 4.17, 31.05], [-0.2, 8.15, 31.11], [-3.36, 4.86, 30.08], [-2.83, 8.81, 30.14], [-1.71, 4.47, 29.13], [0.48, 7.67, 29.4], [-2.01, 2.54, 29.3], [-1.28, 6.42, 29.2], [-4.13, 6.86, 28.39], [-0.66, 8.8, 28.45], [-4.94, 4.75, 28.1], [-2.49, 7.81, 28.31], [1.01, 6.69, 27.7], [-2.04, 7.31, 26.58]], "largest_force_eV_per_A": 0.029}, "notes_on_the_results": {"warnings": ["BaZrO₃'s bare levels, and so the dipole, are those of its partly filled plane, and may be far from a real surface's. So may the line-up, where the crystals hardly bond.", "LiTa₃O₈'s bare levels, and so the dipole, are those of its partly filled plane, and may be far from a real surface's. So may the line-up, where the crystals hardly bond.", "The joined cell has rearranged, moving an atom of O in LiTa₃O₈ by 2.7 Å, and another search could end elsewhere."]}, "run_times": ["structure search with the learned potential PET-MAD and D3 (249 atoms): 1,123 s on 16 vCPUs (AMD EPYC).", "r²SCAN+rVV10 potentials and edges of a bulk crystal in our DFT code, 2 runs (5 to 24 atoms): 5 to 10 s each on 16 vCPUs (AMD EPYC).", "HSE06 band edges of a bulk crystal in our DFT code (5 atoms): 5 s on 16 vCPUs (AMD EPYC).", "HSE06 band edges of a bulk crystal in our DFT code (24 atoms): 12 s on 60 vCPUs (AMD EPYC).", "r²SCAN+rVV10 relaxation of a slab in our DFT code, 5 runs (105 to 249 atoms): 61 to 728 s each on 16 vCPUs (AMD EPYC).", "r²SCAN+rVV10 single point of a slab in our DFT code, 5 runs (105 to 249 atoms): 66 to 579 s each on 16 vCPUs (AMD EPYC, Intel Xeon)."]}